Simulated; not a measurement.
{"series": "Adsorption of the hydrides of C, N, O and F on Ge(100)-(2×1), with one OH and one H on each dimer, and every OH on the same side of the row", "what_changes": "the element", "about": "These values are gathered from the members' own records, and the series may have further members that aren't given here. A pair of members is compared in the methods that have both. The methods disagree on it if two put it in opposite orders, each by more than any stated margin, and it's otherwise too close to tell if one is within that margin. Signs are counted likewise. A percentage is null where the mean size is within the margin. Agreement between methods doesn't show that they're right.", "quantities": [{"quantity": "adsorption energy, in eV", "methods_and_checks": ["Plane-wave PAW DFT, with one adsorbate in a periodic slab's cell. A learned potential proposed the poses, r²SCAN+rVV10 relaxed the best, and the other functionals took its lowest structure, which they relaxed again on metals and left as it was elsewhere, so another form may be lower in them. Each value is for the lowest structure found in which the adsorbate stays whole, counted from the clean slab and the free adsorbate, and is negative for binding. A member that reacted in every start, or in effect in its lowest structure, is missing. Reactions weren't searched for and no barrier was calculated, so a member with no remark on a lower product may be only metastable too. Members can also differ in their cell, as each one's coverage shows, and unlike surfaces in their slab's thickness and in how fully they're ended."], "members": [{"member": "CH4", "note": "0.8 per nm²; no bond to the surface; its class is unchecked against measurements", "r²SCAN+rVV10": -0.16, "rev-vdW-DF2": -0.13, "RPBE-D3": -0.16, "HSE06-D3": -0.15, "ωB97M-V": -0.15}, {"member": "NH3", "note": "0.8 per nm²; hydrogen-bonded; its class is unchecked against measurements", "r²SCAN+rVV10": -0.68, "rev-vdW-DF2": -0.66, "RPBE-D3": -0.62, "HSE06-D3": -0.67, "ωB97M-V": -0.6}, {"member": "H2O", "note": "0.8 per nm²; hydrogen-bonded; its class is unchecked against measurements", "r²SCAN+rVV10": -0.71, "rev-vdW-DF2": -0.66, "RPBE-D3": -0.58, "HSE06-D3": -0.66, "ωB97M-V": -0.67}, {"member": "HF", "note": "0.8 per nm²; hydrogen-bonded; its class is unchecked against measurements", "r²SCAN+rVV10": -0.81, "rev-vdW-DF2": -0.76, "RPBE-D3": -0.66, "HSE06-D3": -0.75, "ωB97M-V": -0.74}], "agreement": {"margin": 0.05, "all methods": {"on_each_member's_sign": {"agree": 4, "disagree": 0}, "on_each_pair's_order": {"agree": 4, "disagree": 0, "too_close_to_tell": 2}}, "rev-vdW-DF2 against r²SCAN+rVV10": {"on_each_member's_sign": {"agree": 4, "disagree": 0}, "on_each_pair's_order": {"agree": 5, "disagree": 0, "too_close_to_tell": 1}, "mean_difference": 0.0375, "mean_absolute_difference_as_percent_of_the_mean_size": 6.4, "mean_absolute_difference_in_changes_between_members_as_percent_of_their_mean_size": 5.6}, "RPBE-D3 against r²SCAN+rVV10": {"on_each_member's_sign": {"agree": 4, "disagree": 0}, "on_each_pair's_order": {"agree": 4, "disagree": 0, "too_close_to_tell": 2}, "mean_difference": 0.085, "mean_absolute_difference_as_percent_of_the_mean_size": 14.4, "mean_absolute_difference_in_changes_between_members_as_percent_of_their_mean_size": 26.3}, "HSE06-D3 against r²SCAN+rVV10": {"on_each_member's_sign": {"agree": 4, "disagree": 0}, "on_each_pair's_order": {"agree": 5, "disagree": 0, "too_close_to_tell": 1}, "mean_difference": 0.0325, "mean_absolute_difference_as_percent_of_the_mean_size": 5.5, "mean_absolute_difference_in_changes_between_members_as_percent_of_their_mean_size": 9.6}, "ωB97M-V against r²SCAN+rVV10": {"on_each_member's_sign": {"agree": 4, "disagree": 0}, "on_each_pair's_order": {"agree": 5, "disagree": 0, "too_close_to_tell": 1}, "mean_difference": 0.05, "mean_absolute_difference_as_percent_of_the_mean_size": 8.5, "mean_absolute_difference_in_changes_between_members_as_percent_of_their_mean_size": 12.1}}}]}